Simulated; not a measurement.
{"material": "P2₁/c SrNb₂O₆(010) on F-43m BP(110)", "family": "junctions of semiconductors and insulators", "design": {"substrate": "BP", "film": "SrNb2O6", "fit": 1}, "method": "One abrupt interface between two stoichiometric slabs in vacuum, at 0 K, with the film strained to the substrate. Indices are on the axes of each space group's standard setting. Each crystal was relaxed beforehand in r²SCAN+rVV10 in VASP. The learned potential PET-MAD ranked its faces and endings, and with D3 chose the arrangement, and but for magnetic metals and some other magnets set the film's thinning and inner displacements and each slab's far face, which DFT holds as they are. r²SCAN+rVV10 in our DFT code (PAW, 480 eV, dipole correction) relaxed up to 6 Å on each side of the interface, and the same atoms of each slab alone, for up to three pairs of endings. The values are those of the pair with the highest work of separation less the cost of its two cuts, which is the potential's less what the bare slabs gain in DFT. Band edges are those of the unstrained bulk crystals in HSE06, plus any spin–orbit shift from r²SCAN in VASP, lined up by the atoms' potentials in each slab's middle, and followed to the interface along any field there.", "check_against_measurements": {"summary": "The valence offsets were compared with published measurements on 103 pairs, whatever face was measured, and the conduction offsets on 40, many of them derived from measured gaps. They were 0.91 and 0.93 eV off (root mean square). Half of the valence offsets were within 0.38 eV, but 19 missed by over 1 eV, and the worst by 3.9 eV. Sorted afterwards, those with a face that is said to be made neutral by a partly filled plane, or with a warning of a field, did no better than predicting no change, and those with a gap of over 6 eV were about 1.2 eV off. The work and the dipole are unchecked. About a fifth of the library was added after this comparison: most of its magnets, ordered alloys and semimetals, every crystal of over 24 atoms, and those with Pr, Nd or a noble gas.", "properties": {"valence offset": {"bar": "missed, with a mean error in a change of 0.92 eV, against a bar of 0.35 and 1.76 for predicting no change", "least_change_taken_as_resolved": "0.95 eV"}, "conduction offset": {"bar": "missed, with a mean error in a change of 0.70 eV, against a bar of 0.35 and 1.42 for predicting no change", "least_change_taken_as_resolved": "0.95 eV"}}}, "known_limit": "Our DFT code often warns that a k-mesh, which is shifted off Γ, lacks the crystal's symmetry. For 107 bulk crystals with that warning, the HSE06 gaps were within 0.1 eV of VASP's. Its effect on the slabs is untested.", "warnings": ["Only those faces of SrNb₂O₆ that have small cells were tried, so it may have one of lower energy.", "Nothing tests how far the two crystals would react in time, or whether this interface could be grown. Other faces, endings or oxygen contents can give very different values."], "caution": "Some of these results are doubtful; see the notes after them.", "substrate": {"formula": "BP", "space_group": "F-43m", "lattice_lengths_A": [4.527, 4.527, 4.527], "face": "(110)", "cells_in_the_ending": 1, "outer_planes_before_relaxing": "BP, BP at 1.6 Å", "on_the_relaxed_bare_face": "each element's outermost atom lies at a depth of 0.0 Å for P and 0.5 Å for B", "hse06_gap_eV": 1.95, "r2scan_rvv10_gap_without_spin_orbit_coupling_eV": 1.38, "spin_orbit_coupling_included": false, "bare_ionisation_energy_eV": 6.09, "bare_electron_affinity_eV": 4.14}, "film": {"formula": "SrNb2O6", "space_group": "P2_1/c", "lattice_lengths_A": [7.688, 5.586, 11.003], "face": "(010)", "cells_in_the_ending": 1, "outer_planes_before_relaxing": "O₂, O₃ at 0.4 Å, SrNb₂O at 1.0 Å, SrNb₂O at 1.4 Å", "on_the_relaxed_bare_face": "each element's outermost atom lies at a depth of 0.0 Å for O, 1.0 Å for Nb and 1.2 Å for Sr", "note": "The lattice lengths are the unstrained crystal's, and the bare levels the strained film's.", "hse06_gap_eV": 4.51, "r2scan_rvv10_gap_without_spin_orbit_coupling_eV": 3.51, "spin_orbit_coupling_included": true, "bare_ionisation_energy_eV": 7.72, "bare_electron_affinity_eV": 3.21}, "fit": "1 cell of SrNb₂O₆(010) on 6 of BP(110), with [100] along [1-1-1], in 86.9 Å² and 294 atoms; the film is strained by +2.1% and +0.7% in the plane and −1.3% along its normal", "values": {"valence_offset_eV": -3.34, "conduction_offset_eV": -0.78, "work_of_separation_J_per_m2": 1.07, "shortest_distance_across_A": 1.41, "interface_dipole_eV": -1.71, "alignment": "staggered (type II), with the lower conduction edge in SrNb₂O₆ and the higher valence edge in BP"}, "standard_errors": {}, "definitions": {"valence_offset_eV": "The film's valence edge less the substrate's.", "conduction_offset_eV": "The film's conduction edge less the substrate's.", "work_of_separation_J_per_m2": "The energy to part the interface into two relaxed slabs, with the film still strained.", "shortest_distance_across_A": "The shortest distance between an atom of the substrate and one of the film.", "interface_dipole_eV": "How far joining raises the film's levels against the substrate's, from where a common vacuum level puts them."}, "search": ["the learned potential PET-MAD, with D3's dispersion, relaxed 32 placings, and has a work of separation of 1.23 J/m² for this one", "BP ends, before relaxing and in one cell of its face, in BP, BP at 1.6 Å", "SrNb₂O₆ ends, before relaxing and in one cell of its face, in O₂, O₃ at 0.4 Å, SrNb₂O at 1.0 Å, SrNb₂O at 1.4 Å"], "other_endings": [], "bonding": "shortest distance across 1.41 Å (O–B, the film's atom first); contacts within 1.17 times their covalent radii and 0.7 Å of both atoms' shortest: O–B 2.3 per nm² at 1.41–1.48 Å, O–P 2.3 per nm² at 1.62–1.67 Å, Nb–B 1.2 per nm² at 2.45 Å, Nb–P 2.3 per nm² at 2.75–3.14 Å, Sr–B 2.3 per nm² at 2.99–3.22 Å, Sr–P 3.5 per nm² at 3.04–3.51 Å", "structure": {"cell_A": [[6.402, 4.527, 0.0], [-6.402, 9.054, 0.0], [0.0, 0.0, 56.0]], "symbols": "B P B P B P B P B P B P B P B P B P B P B P B P B P B P B P B P B P B P B P B P B P B P B P B P B P B P B P B P B P B P B P B P B P B P B P B P B P B P B P B P B P B P B P B P B P B P B P B P B P B P B P B P B P B P B P B P B P B P B P B P B P B P B P B P B P B P B P B P B P B P B P B P B P B P B P B P B P B P B P B P B P B P B P B P O O O O O Sr Nb O Nb Nb O Nb Sr O O O O O O O O O O Sr Nb O Nb Nb O Nb Sr O O O O O O O O O O Sr Nb O Nb Nb O Nb Sr O O O O O O O O O O Sr Nb O Nb Nb O Nb Sr O O O O O O O O O O Sr Nb O Nb Nb O Nb Sr O O O O O O O O O O Sr Nb O Nb Nb O Nb Sr O O O O O O O O O O Sr Nb O Nb Nb O Nb Sr O O O O O", "substrate_atoms": 168, "positions_from_the_learned_potential_A": [[-1.6, 6.56, 7.87], [-3.2, 5.61, 7.4], [-3.2, 4.53, 9.12], [-1.6, 7.95, 9.14], [-1.6, 6.79, 10.75], [-3.2, 5.66, 10.74], [-3.2, 4.53, 12.35], [-1.6, 7.92, 12.35], [-1.6, 6.79, 13.95], [-3.2, 5.66, 13.95], [-3.2, 4.53, 15.55], [-1.6, 7.92, 15.55], [-1.6, 6.79, 17.15], [-3.2, 5.66, 17.15], [-3.2, 4.53, 18.75], [-1.6, 7.92, 18.75], [-1.6, 6.79, 20.35], [-3.2, 5.66, 20.35], [-3.2, 4.53, 21.95], [-1.6, 7.92, 21.95], [-1.6, 6.79, 23.54], [-3.2, 5.66, 23.54], [3.19, 9.05, 25.12], [-1.61, 7.92, 25.14], [-1.61, 6.78, 26.71], [-3.2, 5.64, 26.74], [3.2, 8.81, 28.07], [-1.59, 7.81, 28.37], [-1.6, 11.08, 7.87], [-3.2, 10.14, 7.4], [-3.2, 9.06, 9.12], [4.8, 3.43, 9.14], [-1.6, 11.32, 10.75], [-3.2, 10.18, 10.74], [-3.2, 9.05, 12.35], [-1.6, 12.45, 12.35], [-1.6, 11.32, 13.95], [-3.2, 10.19, 13.95], [-3.2, 9.05, 15.55], [4.8, 3.4, 15.55], [-1.6, 11.32, 17.15], [-3.2, 10.19, 17.15], [-3.2, 9.05, 18.75], [4.8, 3.4, 18.75], [-1.6, 11.32, 20.35], [-3.2, 10.19, 20.35], [-3.2, 9.05, 21.95], [4.8, 3.4, 21.95], [-1.6, 11.31, 23.54], [-3.2, 10.18, 23.55], [-3.21, 9.04, 25.15], [4.8, 3.4, 25.14], [-1.59, 11.29, 26.71], [-3.19, 10.2, 26.78], [-3.18, 8.78, 28.06], [4.76, 3.49, 28.16], [1.6, 2.03, 7.87], [0.0, 1.09, 7.4], [0.0, 0.0, 9.12], [1.6, 3.43, 9.14], [1.6, 2.26, 10.75], [0.0, 1.13, 10.74], [0.0, 0.0, 12.35], [1.6, 3.4, 12.35], [1.6, 2.26, 13.95], [-0.0, 1.13, 13.95], [0.0, 0.0, 15.55], [1.6, 3.4, 15.55], [1.6, 2.26, 17.15], [-0.0, 1.13, 17.15], [0.0, 0.0, 18.75], [1.6, 3.4, 18.75], [1.6, 2.26, 20.35], [-0.0, 1.13, 20.35], [0.0, 0.0, 21.95], [1.6, 3.4, 21.95], [1.61, 2.26, 23.56], [0.0, 1.13, 23.53], [-6.4, 9.05, 25.11], [1.61, 3.4, 25.17], [1.6, 2.25, 26.79], [-0.01, 1.16, 26.67], [-6.38, 9.05, 28.19], [1.61, 3.53, 28.31], [1.6, 6.56, 7.87], [0.0, 5.61, 7.4], [0.0, 4.53, 9.12], [1.6, 7.95, 9.14], [1.6, 6.79, 10.75], [0.0, 5.66, 10.74], [-0.0, 4.53, 12.35], [1.6, 7.92, 12.35], [1.6, 6.79, 13.95], [-0.0, 5.66, 13.95], [-0.0, 4.53, 15.55], [1.6, 7.92, 15.55], [1.6, 6.79, 17.15], [-0.0, 5.66, 17.15], [-0.0, 4.53, 18.75], [1.6, 7.92, 18.75], [1.6, 6.79, 20.35], [-0.0, 5.66, 20.35], [-0.0, 4.53, 21.95], [1.6, 7.92, 21.95], [1.6, 6.79, 23.55], [0.0, 5.67, 23.53], [0.01, 4.53, 25.12], [1.6, 7.93, 25.14], [1.6, 6.81, 26.75], [-0.01, 5.7, 26.71], [-0.04, 4.39, 28.02], [1.58, 7.86, 28.44], [1.6, 11.08, 7.87], [0.0, 10.14, 7.4], [0.0, 9.06, 9.12], [-4.8, 7.95, 9.14], [1.6, 11.32, 10.75], [0.0, 10.18, 10.74], [-0.0, 9.05, 12.35], [-4.8, 7.92, 12.35], [1.6, 11.32, 13.95], [0.0, 10.19, 13.95], [-0.0, 9.05, 15.55], [-4.8, 7.92, 15.55], [-4.8, 6.79, 17.15], [0.0, 10.19, 17.15], [-0.0, 9.05, 18.75], [-4.8, 7.92, 18.75], [1.6, 11.32, 20.35], [0.0, 10.19, 20.35], [-0.0, 9.05, 21.95], [-4.8, 7.92, 21.95], [1.6, 11.32, 23.55], [-0.0, 10.18, 23.56], [-0.01, 9.05, 25.18], [-4.8, 7.9, 25.16], [1.59, 11.26, 26.77], [-0.01, 10.16, 26.81], [-0.04, 9.03, 28.42], [-4.83, 7.9, 28.36], [4.8, 6.56, 7.87], [3.2, 5.61, 7.4], [3.2, 4.53, 9.12], [-1.6, 3.43, 9.14], [4.8, 6.79, 10.75], [3.2, 5.66, 10.74], [3.2, 4.53, 12.35], [-1.6, 3.4, 12.35], [-1.6, 2.26, 13.95], [3.2, 5.66, 13.95], [3.2, 4.53, 15.55], [-1.6, 3.4, 15.55], [-1.6, 2.26, 17.15], [3.2, 5.66, 17.15], [3.2, 4.53, 18.75], [-1.6, 3.4, 18.75], [-1.6, 2.26, 20.35], [3.2, 5.66, 20.35], [3.2, 4.53, 21.95], [-1.6, 3.4, 21.95], [-1.6, 2.26, 23.55], [3.2, 5.66, 23.55], [3.21, 4.55, 25.17], [-1.6, 3.41, 25.14], [-1.6, 2.29, 26.75], [3.19, 5.71, 26.78], [3.2, 4.57, 28.33], [-1.56, 3.38, 28.52], [-2.37, 11.9, 48.58], [1.0, 0.71, 48.6], [0.46, 11.51, 48.16], [2.07, 5.28, 48.21], [-0.67, 3.34, 48.19], [2.23, 8.95, 47.35], [-1.19, 10.76, 47.57], [4.88, 5.22, 47.33], [-4.5, 8.42, 47.55], [-0.02, 1.88, 47.4], [-2.81, 9.32, 47.54], [3.14, 4.13, 47.39], [-0.2, 5.61, 47.17], [-3.62, 6.73, 46.83], [-0.13, 9.2, 46.83], [1.81, 2.81, 46.82], [-5.28, 9.06, 46.06], [-1.63, 11.61, 46.05], [1.38, 7.15, 45.97], [-2.19, 4.61, 45.96], [-1.38, 7.24, 45.42], [3.07, 4.84, 45.45], [-0.52, 2.27, 45.43], [-3.58, 10.46, 44.88], [-0.07, 8.47, 44.94], [0.31, 4.88, 44.82], [-3.16, 6.32, 44.91], [-1.18, 3.79, 44.54], [1.71, 9.72, 44.76], [2.08, 6.12, 44.49], [5.5, 4.39, 44.54], [-3.73, 7.86, 43.97], [-1.14, 9.66, 43.93], [3.46, 7.25, 43.96], [-2.19, 5.41, 43.5], [0.68, 7.42, 43.5], [3.86, 2.87, 43.17], [1.06, 0.9, 43.17], [0.23, 11.83, 42.71], [2.06, 5.16, 42.71], [-0.54, 3.34, 42.67], [2.34, 8.83, 42.13], [-1.1, 10.68, 42.15], [4.91, 5.2, 42.11], [-4.37, 8.35, 42.1], [0.0, 1.74, 41.79], [-2.87, 9.41, 41.78], [3.14, 3.94, 41.74], [-0.3, 5.78, 41.76], [-3.82, 6.75, 41.22], [-0.02, 9.46, 41.17], [1.8, 2.79, 41.18], [-5.42, 9.19, 40.72], [-1.82, 11.74, 40.72], [1.38, 7.22, 40.41], [-2.22, 4.66, 40.41], [-1.4, 7.31, 39.95], [3.18, 4.94, 39.96], [-0.62, 2.23, 39.92], [-3.5, 10.31, 39.37], [-0.06, 8.46, 39.4], [0.32, 4.88, 39.35], [-3.2, 6.26, 39.34], [-1.17, 3.82, 39.03], [1.71, 9.73, 39.02], [2.1, 6.15, 38.98], [5.54, 4.3, 39.01], [-3.74, 7.86, 38.46], [-1.14, 9.68, 38.42], [3.44, 7.3, 38.42], [-2.14, 5.43, 37.96], [0.66, 7.4, 37.96], [3.86, 2.87, 37.66], [1.06, 0.9, 37.65], [0.23, 11.83, 37.2], [2.06, 5.16, 37.2], [-0.54, 3.34, 37.16], [2.34, 8.83, 36.61], [-1.1, 10.68, 36.64], [4.91, 5.2, 36.6], [-4.37, 8.35, 36.59], [0.0, 1.74, 36.28], [-2.87, 9.41, 36.27], [3.14, 3.94, 36.22], [-0.3, 5.78, 36.25], [-3.82, 6.75, 35.7], [-0.02, 9.46, 35.66], [1.8, 2.79, 35.67], [-5.42, 9.19, 35.21], [-1.82, 11.74, 35.2], [1.35, 7.23, 34.88], [-2.22, 4.66, 34.94], [-1.42, 7.38, 34.4], [3.18, 4.89, 34.37], [-0.62, 2.18, 34.36], [-3.53, 10.33, 33.84], [-0.04, 8.49, 33.9], [0.36, 4.87, 33.89], [-3.22, 6.28, 33.88], [-1.16, 3.82, 33.57], [1.71, 9.75, 33.49], [2.06, 6.12, 33.49], [5.63, 4.22, 33.49], [-3.8, 7.88, 32.99], [-1.05, 9.74, 32.83], [3.42, 7.28, 32.97], [-2.11, 5.43, 32.55], [0.64, 7.43, 32.41], [3.86, 2.85, 31.95], [1.03, 1.0, 32.01], [0.3, 11.82, 31.46], [1.93, 5.23, 31.59], [-0.63, 3.53, 31.64], [2.45, 8.73, 31.24], [-1.12, 10.61, 31.07], [4.7, 5.41, 31.23], [-4.15, 8.02, 31.01], [0.01, 1.92, 30.81], [-2.83, 9.35, 30.81], [3.31, 4.28, 30.75], [-0.52, 5.97, 30.77], [-3.35, 6.5, 30.59], [-0.13, 9.67, 29.76], [1.61, 2.96, 29.88], [0.1, 0.79, 29.36], [-1.83, 11.83, 29.61]], "relaxed_positions_A": [[-1.6, 6.56, 7.87], [-3.2, 5.61, 7.4], [-3.2, 4.53, 9.12], [-1.6, 7.95, 9.14], [-1.6, 6.79, 10.75], [-3.2, 5.66, 10.74], [-3.2, 4.53, 12.35], [-1.6, 7.92, 12.35], [-1.6, 6.79, 13.95], [-3.2, 5.66, 13.95], [-3.2, 4.53, 15.55], [-1.6, 7.92, 15.55], [-1.6, 6.79, 17.15], [-3.2, 5.66, 17.15], [-3.2, 4.53, 18.75], [-1.6, 7.92, 18.75], [-1.6, 6.79, 20.35], [-3.2, 5.66, 20.35], [-3.2, 4.53, 21.95], [-1.6, 7.92, 21.95], [-1.6, 6.79, 23.54], [-3.2, 5.66, 23.54], [3.2, 9.04, 25.12], [-1.6, 7.91, 25.14], [-1.6, 6.76, 26.7], [-3.18, 5.62, 26.74], [3.22, 8.79, 28.09], [-1.58, 7.77, 28.38], [-1.6, 11.08, 7.87], [-3.2, 10.14, 7.4], [-3.2, 9.06, 9.12], [4.8, 3.43, 9.14], [-1.6, 11.32, 10.75], [-3.2, 10.18, 10.74], [-3.2, 9.05, 12.35], [-1.6, 12.45, 12.35], [-1.6, 11.32, 13.95], [-3.2, 10.19, 13.95], [-3.2, 9.05, 15.55], [4.8, 3.4, 15.55], [-1.6, 11.32, 17.15], [-3.2, 10.19, 17.15], [-3.2, 9.05, 18.75], [4.8, 3.4, 18.75], [-1.6, 11.32, 20.35], [-3.2, 10.19, 20.35], [-3.2, 9.05, 21.95], [4.8, 3.4, 21.95], [-1.6, 11.32, 23.55], [-3.2, 10.18, 23.56], [-3.2, 9.03, 25.15], [4.8, 3.4, 25.15], [-1.58, 11.29, 26.73], [-3.19, 10.2, 26.78], [-3.16, 8.77, 28.03], [4.75, 3.48, 28.19], [1.6, 2.03, 7.87], [0.0, 1.09, 7.4], [0.0, 0.0, 9.12], [1.6, 3.43, 9.14], [1.6, 2.26, 10.75], [0.0, 1.13, 10.74], [0.0, 0.0, 12.35], [1.6, 3.4, 12.35], [1.6, 2.26, 13.95], [0.0, 1.13, 13.95], [0.0, 0.0, 15.55], [1.6, 3.4, 15.55], [1.6, 2.26, 17.15], [0.0, 1.13, 17.15], [0.0, 0.0, 18.75], [1.6, 3.4, 18.75], [1.6, 2.26, 20.35], [0.0, 1.13, 20.35], [0.0, 0.0, 21.95], [1.6, 3.4, 21.95], [1.61, 2.27, 23.57], [0.01, 1.13, 23.54], [-6.4, 9.06, 25.13], [1.61, 3.41, 25.19], [1.6, 2.25, 26.82], [-0.01, 1.16, 26.7], [-6.38, 9.03, 28.22], [1.59, 3.53, 28.33], [1.6, 6.56, 7.87], [0.0, 5.61, 7.4], [0.0, 4.53, 9.12], [1.6, 7.95, 9.14], [1.6, 6.79, 10.75], [0.0, 5.66, 10.74], [0.0, 4.53, 12.35], [1.6, 7.92, 12.35], [1.6, 6.79, 13.95], [0.0, 5.66, 13.95], [0.0, 4.53, 15.55], [1.6, 7.92, 15.55], [1.6, 6.79, 17.15], [0.0, 5.66, 17.15], [0.0, 4.53, 18.75], [1.6, 7.92, 18.75], [1.6, 6.79, 20.35], [0.0, 5.66, 20.35], [0.0, 4.53, 21.95], [1.6, 7.92, 21.95], [1.6, 6.79, 23.55], [0.0, 5.66, 23.53], [0.01, 4.53, 25.12], [1.6, 7.92, 25.15], [1.59, 6.81, 26.74], [0.0, 5.67, 26.71], [-0.0, 4.49, 28.17], [1.59, 7.83, 28.45], [1.6, 11.08, 7.87], [0.0, 10.14, 7.4], [0.0, 9.06, 9.12], [-4.8, 7.95, 9.14], [1.6, 11.32, 10.75], [0.0, 10.18, 10.74], [0.0, 9.05, 12.35], [-4.8, 7.92, 12.35], [1.6, 11.32, 13.95], [0.0, 10.19, 13.95], [0.0, 9.05, 15.55], [-4.8, 7.92, 15.55], [-4.8, 6.79, 17.15], [0.0, 10.19, 17.15], [0.0, 9.05, 18.75], [-4.8, 7.92, 18.75], [1.6, 11.32, 20.35], [0.0, 10.19, 20.35], [0.0, 9.05, 21.95], [-4.8, 7.92, 21.95], [1.6, 11.32, 23.55], [-0.0, 10.18, 23.57], [-0.01, 9.04, 25.17], [-4.8, 7.9, 25.18], [1.61, 11.24, 26.77], [0.0, 10.15, 26.81], [-0.03, 9.01, 28.44], [-4.81, 7.88, 28.36], [4.8, 6.56, 7.87], [3.2, 5.61, 7.4], [3.2, 4.53, 9.12], [-1.6, 3.43, 9.14], [4.8, 6.79, 10.75], [3.2, 5.66, 10.74], [3.2, 4.53, 12.35], [-1.6, 3.4, 12.35], [-1.6, 2.26, 13.95], [3.2, 5.66, 13.95], [3.2, 4.53, 15.55], [-1.6, 3.4, 15.55], [-1.6, 2.26, 17.15], [3.2, 5.66, 17.15], [3.2, 4.53, 18.75], [-1.6, 3.4, 18.75], [-1.6, 2.26, 20.35], [3.2, 5.66, 20.35], [3.2, 4.53, 21.95], [-1.6, 3.4, 21.95], [-1.6, 2.26, 23.56], [3.2, 5.66, 23.56], [3.21, 4.55, 25.18], [-1.6, 3.41, 25.16], [-1.61, 2.3, 26.76], [3.19, 5.72, 26.79], [3.21, 4.56, 28.34], [-1.53, 3.42, 28.54], [-2.38, 11.9, 48.6], [0.99, 0.71, 48.62], [0.45, 11.51, 48.18], [2.06, 5.28, 48.23], [-0.68, 3.34, 48.21], [2.22, 8.95, 47.37], [-1.2, 10.76, 47.59], [4.87, 5.22, 47.35], [-4.51, 8.42, 47.57], [-0.03, 1.88, 47.42], [-2.82, 9.32, 47.56], [3.13, 4.13, 47.41], [-0.21, 5.61, 47.19], [-3.63, 6.73, 46.85], [-0.14, 9.2, 46.85], [1.8, 2.81, 46.84], [-5.29, 9.06, 46.08], [-1.64, 11.61, 46.07], [1.37, 7.15, 45.99], [-2.2, 4.61, 45.98], [-1.39, 7.23, 45.44], [3.06, 4.84, 45.47], [-0.53, 2.27, 45.45], [-3.59, 10.46, 44.9], [-0.08, 8.47, 44.96], [0.3, 4.88, 44.84], [-3.17, 6.32, 44.92], [-1.19, 3.79, 44.56], [1.7, 9.72, 44.78], [2.07, 6.12, 44.51], [5.49, 4.39, 44.56], [-3.74, 7.85, 43.99], [-1.15, 9.66, 43.95], [3.45, 7.25, 43.98], [-2.2, 5.41, 43.52], [0.67, 7.42, 43.52], [3.85, 2.87, 43.19], [1.05, 0.9, 43.19], [0.22, 11.83, 42.73], [2.05, 5.16, 42.73], [-0.55, 3.33, 42.69], [2.33, 8.83, 42.15], [-1.11, 10.68, 42.17], [4.9, 5.2, 42.13], [-4.38, 8.35, 42.12], [-0.01, 1.74, 41.81], [-2.88, 9.41, 41.8], [3.13, 3.94, 41.76], [-0.31, 5.78, 41.78], [-3.83, 6.75, 41.24], [-0.03, 9.46, 41.19], [1.79, 2.79, 41.2], [-5.43, 9.19, 40.74], [-1.83, 11.74, 40.74], [1.37, 7.22, 40.43], [-2.23, 4.66, 40.43], [-1.41, 7.31, 39.97], [3.17, 4.93, 39.98], [-0.63, 2.23, 39.94], [-3.51, 10.31, 39.39], [-0.07, 8.46, 39.41], [0.31, 4.88, 39.37], [-3.21, 6.26, 39.36], [-1.18, 3.82, 39.05], [1.7, 9.73, 39.04], [2.09, 6.15, 39.0], [5.53, 4.3, 39.02], [-3.75, 7.86, 38.48], [-1.15, 9.68, 38.44], [3.43, 7.3, 38.44], [-2.15, 5.43, 37.98], [0.65, 7.4, 37.98], [3.85, 2.87, 37.68], [1.05, 0.9, 37.67], [0.22, 11.83, 37.21], [2.05, 5.16, 37.21], [-0.55, 3.33, 37.17], [2.33, 8.83, 36.63], [-1.11, 10.68, 36.66], [4.9, 5.2, 36.61], [-4.38, 8.35, 36.6], [-0.01, 1.74, 36.3], [-2.88, 9.41, 36.29], [3.13, 3.94, 36.24], [-0.31, 5.78, 36.27], [-3.83, 6.75, 35.72], [-0.03, 9.46, 35.68], [1.79, 2.79, 35.69], [-5.43, 9.19, 35.23], [-1.83, 11.74, 35.22], [1.35, 7.22, 34.91], [-2.22, 4.67, 34.97], [-1.43, 7.38, 34.41], [3.18, 4.89, 34.43], [-0.62, 2.18, 34.41], [-3.53, 10.32, 33.81], [-0.02, 8.49, 33.9], [0.36, 4.85, 33.95], [-3.19, 6.28, 33.89], [-1.17, 3.82, 33.6], [1.71, 9.73, 33.53], [2.06, 6.11, 33.51], [5.63, 4.2, 33.47], [-3.83, 7.86, 33.02], [-1.04, 9.74, 32.85], [3.43, 7.27, 33.02], [-2.11, 5.4, 32.56], [0.66, 7.42, 32.43], [3.86, 2.85, 31.97], [1.02, 1.01, 32.05], [0.27, 11.82, 31.46], [1.94, 5.23, 31.64], [-0.6, 3.5, 31.7], [2.47, 8.71, 31.22], [-1.18, 10.57, 31.06], [4.71, 5.42, 31.25], [-4.22, 8.0, 31.04], [0.03, 1.91, 30.82], [-2.87, 9.34, 30.83], [3.31, 4.29, 30.77], [-0.49, 5.94, 30.74], [-3.38, 6.51, 30.64], [-0.17, 9.66, 29.76], [1.62, 2.95, 29.9], [0.16, 0.75, 29.4], [-1.88, 11.81, 29.62]], "largest_force_eV_per_A": 0.071}, "notes_on_the_results": {"warnings": ["The joined cell has next to no gap in r²SCAN, so the offsets depend on how the states there are filled.", "The crystals have begun to react or mix, and the values include that. These atoms have lost at least half of their shortest bonds to their own crystal, and are bonded to the other: 1 O of SrNb₂O₆ (from Nb to B)."]}, "run_times": ["structure search with the learned potential PET-MAD and D3 (294 atoms): 1,062 s on 16 vCPUs (AMD EPYC).", "r²SCAN+rVV10 potentials and edges of a bulk crystal in our DFT code, 2 runs (2 to 36 atoms): 6 to 17 s each on 16 vCPUs (AMD EPYC, Intel Xeon).", "HSE06 band edges of a bulk crystal in our DFT code (2 atoms): 7 s on 16 vCPUs (Intel Xeon).", "HSE06 band edges of a bulk crystal in our DFT code (36 atoms): 12 s on 60 vCPUs (AMD EPYC).", "r²SCAN+rVV10 relaxation of a slab in our DFT code, 3 runs (126 to 294 atoms): 105 to 769 s each on 16 vCPUs (AMD EPYC).", "r²SCAN+rVV10 single point of a slab in our DFT code, 3 runs (126 to 294 atoms): 60 to 388 s each on 16 vCPUs (AMD EPYC)."]}